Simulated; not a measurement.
{"material": "Cmcm ZrGe₂(010) on I4₁/amd TiO₂(112)", "family": "metals on semiconductors and insulators", "design": {"substrate": "TiO2 I4_1/amd", "film": "ZrGe2", "fit": 1}, "method": "One abrupt interface between two stoichiometric slabs in vacuum, at 0 K, with the film strained to the substrate. Each crystal was relaxed beforehand in r²SCAN+rVV10 in VASP. The learned potential PET-MAD ranked its faces and endings, and with D3 chose the arrangement, and but for a ferromagnet set the film's thinning and inner displacements and each slab's far face, which DFT holds as they are. r²SCAN+rVV10 in our DFT code (PAW, 480 eV, dipole correction) relaxed up to 6 Å on each side of the interface, and the same atoms of each slab alone, for up to three pairs of endings. The values are those of the pair with the highest work of separation less what its two cuts cost in the potential. Band edges are those of the unstrained bulk crystals in HSE06, plus any spin–orbit shift from r²SCAN in VASP, lined up by the atoms' potentials in each slab's middle, and followed to the interface along any field there.", "check_against_measurements": {"summary": "The barriers were compared with published measurements on 249 pairs, whatever face was measured and with a pair's two barriers related by its measured gap, and were 0.45 eV off for electrons and 0.53 for holes (root mean square), with the largest misses on wide gaps. Their differences between two substrates under one metal beat predicting none, though for electrons only narrowly without the gaps of over 5 eV, but those between two metals on one substrate didn't: they were 0.44 eV off against 0.38, though 70% of those measured at 0.2 eV or more had the right sign. The works were compared with those of 62 pairs, mostly from liquid drops on ceramics or glass and then raised by 28% (the median by which the solid metals' calculated surface energies exceed their liquids' measured surface tensions), and were 0.76 J/m² too high on average, most of all on nitrides, SiC and diamond, and their differences were worse than predicting none (1.04 against 0.54 J/m²). The dipole is unchecked. Where two metals' barriers were calculated to differ by 0.65 eV or more, the measured difference was typically a third of that, so a ranking of metals is the calculation's, and may not hold in real contacts. The 25 electron barriers that were calculated at 0.6 eV or less, with 1.5 eV or more for holes, were 0.5 eV too low on average. About a fifth of the library was added after this comparison: most of its magnets, ordered alloys and semimetals, every crystal of over 24 atoms, and those with Pr, Nd or a noble gas. Eleven electron barriers with those metals, seven of them Cr's, were then 0.77 eV off, or 0.43 without Cr on BN, which was 2.2 eV too low. Three more were stopped unfinished.", "properties": {"electron barrier": {"bar": "missed, with an error in a change of substrate of 0.63 eV, against a bar of 0.40 and 1.31 for predicting no change", "least_change_taken_as_resolved": "0.65 eV"}, "hole barrier": {"bar": "missed, with an error in a change of substrate of 0.80 eV, against a bar of 0.40 and 1.71 for predicting no change", "least_change_taken_as_resolved": "0.8 eV"}}, "failed": {"a barrier's change between two metals on one substrate": "an error of 0.44 eV, against a bar of 0.40 and 0.38 for predicting no change", "work of separation": "an error in a change of 1.04 J/m², against a bar of 0.45 and 0.54 for predicting no change"}}, "known_limit": "Against measurements of liquid metals on crystals with a gap, this method's works of separation did worse than predicting no change. They are those of ideal, clean faces, and can be many times the measured ones, above all on diamond, SiC and nitrides. Where a line on other endings gives only their values, their warnings weren't printed. Such an ending may have a field, charge in its bands, next to no gap or rearranged atoms, as about half of those in a test of junctions did. Our DFT code often warns that a k-mesh, which is shifted off Γ, lacks the crystal's symmetry. For 107 bulk crystals with that warning, the HSE06 gaps were within 0.1 eV of VASP's. Its effect on the slabs is untested.", "warnings": ["Nothing tests whether the two crystals would react, or whether this interface could be grown. Other faces, endings or oxygen contents can give very different values."], "caution": "Some of these results are doubtful; see the notes after them.", "substrate": {"formula": "TiO2", "space_group": "I4_1/amd", "lattice_lengths_A": [3.785, 3.785, 9.516], "face": "(112)", "cells_in_the_ending": 1, "outer_planes_before_relaxing": "O₂, Ti₂ at 1.0 Å, O₂ at 1.9 Å, O₂ at 2.3 Å", "hse06_gap_eV": 3.59, "spin_orbit_coupling_included": false, "bare_ionisation_energy_eV": 8.77, "bare_electron_affinity_eV": 5.17}, "film": {"formula": "ZrGe2", "space_group": "Cmcm", "lattice_lengths_A": [3.81, 15.131, 3.762], "face": "(010)", "cells_in_the_ending": 1, "outer_planes_before_relaxing": "Zr, Ge at 0.7 Å, Ge at 2.5 Å", "bare_work_function_eV": 3.7}, "fit": "2 cells of ZrGe₂(010) on 1 of TiO₂(112), with [10-1] along [1-10], in 29.2 Å² and 72 atoms; the film is strained by +2.1% and −0.2% in the plane and −0.6% along its normal", "values": {"electron_barrier_eV": 0.2, "hole_barrier_eV": 3.4, "work_of_separation_J_per_m2": 1.93, "shortest_distance_across_A": 2.04, "interface_dipole_eV": -1.67}, "standard_errors": {"electron_barrier_eV": 0.2, "hole_barrier_eV": 0.2}, "definitions": {"electron_barrier_eV": "The substrate's conduction edge less the Fermi level.", "hole_barrier_eV": "The Fermi level less the substrate's valence edge.", "work_of_separation_J_per_m2": "The energy to part the interface into two relaxed slabs, with the film still strained.", "shortest_distance_across_A": "The shortest distance between an atom of the substrate and one of the film.", "interface_dipole_eV": "How far joining raises the film's levels against the substrate's, from where a common vacuum level puts them.", "standard_errors": "Rough allowances for tied endings, a field in a slab or charge in r²SCAN's bands. They aren't statistical, and leave out the method's own error."}, "search": ["the learned potential PET-MAD, with D3's dispersion, relaxed 30 placings of 3 pairs of endings, and has a work of separation of 1.69 J/m² for this one", "TiO₂ ends, before relaxing and in one cell of its face, in O₂, Ti₂ at 1.0 Å, O₂ at 1.9 Å, O₂ at 2.3 Å", "ZrGe₂ ends, before relaxing and in one cell of its face, in Zr, Ge at 0.7 Å, Ge at 2.5 Å"], "other_endings": ["in the same DFT with ZrGe₂ ending in Ge, Zr at 0.7 Å, Ge₂ at 2.9 Å, which ranks 0.78 J/m² behind: electron barrier 0.24 eV, hole barrier 3.35 eV, dipole −1.14 eV and work of separation 1.12 J/m²", "in the same DFT with ZrGe₂ ending in Ge₂, Zr at 2.2 Å, Ge at 2.9 Å, which ranks 0.93 J/m² behind: electron barrier 0.24 eV, hole barrier 3.36 eV, dipole −0.16 eV and work of separation 1.00 J/m²"], "bonding": "shortest distance across 2.04 Å (Zr–O, the film's atom first); contacts within 1.17 times their covalent radii and 0.7 Å of both atoms' shortest: Zr–O 6.8 per nm² at 2.04 Å", "structure": {"cell_A": [[5.353, 0.0, 0.0], [0.0, 5.459, 0.0], [0.0, 0.0, 46.08]], "symbols": "O O Ti Ti O O O O Ti Ti O O O O Ti Ti O O O O Ti Ti O O O O Ti Ti O O O O Ti Ti O O O O Ti Ti O O O O Ti Ti O O Ge Ge Zr Ge Ge Zr Ge Ge Zr Ge Ge Zr Ge Ge Zr Ge Ge Zr Ge Ge Zr Ge Ge Zr", "substrate_atoms": 48, "positions_from_the_learned_potential_A": [[4.09, 4.95, 6.62], [5.28, 2.22, 6.62], [4.23, 1.0, 7.6], [5.14, 3.73, 7.6], [0.07, 0.15, 8.6], [3.95, 2.88, 8.6], [1.33, 3.52, 8.86], [2.68, 0.79, 8.86], [1.42, 5.18, 9.88], [2.59, 2.45, 9.89], [2.69, 4.19, 10.85], [1.33, 1.46, 10.85], [3.99, 2.12, 11.24], [0.02, 4.85, 11.23], [4.01, 3.83, 12.2], [5.35, 1.1, 12.2], [5.35, 2.83, 13.17], [4.01, 0.1, 13.17], [1.34, 0.79, 13.56], [2.68, 3.52, 13.56], [1.34, 2.52, 14.53], [2.68, 5.25, 14.53], [2.68, 1.52, 15.5], [1.34, 4.25, 15.5], [4.01, 4.94, 15.89], [5.35, 2.21, 15.89], [4.01, 1.21, 16.86], [5.35, 3.94, 16.86], [5.35, 0.21, 17.84], [4.01, 2.94, 17.84], [1.34, 3.62, 18.22], [2.68, 0.9, 18.22], [1.34, 5.35, 19.2], [2.68, 2.62, 19.2], [2.71, 4.34, 20.2], [1.3, 1.61, 20.19], [3.98, 2.24, 20.59], [0.03, 4.97, 20.58], [4.08, 4.0, 21.5], [5.29, 1.27, 21.5], [5.32, 2.91, 22.59], [4.05, 0.18, 22.59], [1.32, 0.86, 22.85], [2.7, 3.59, 22.86], [1.48, 2.68, 23.76], [2.54, 5.42, 23.76], [2.73, 1.53, 24.82], [1.28, 4.28, 24.81], [4.67, 0.18, 39.46], [2.0, 0.19, 39.46], [3.33, 4.27, 37.17], [3.33, 1.54, 36.72], [1.99, 0.19, 34.86], [4.67, 0.19, 34.15], [0.66, 4.28, 31.97], [3.33, 4.28, 31.97], [1.99, 0.18, 29.81], [4.67, 0.18, 29.05], [3.41, 4.3, 27.23], [0.73, 4.31, 26.82], [2.0, 2.91, 39.46], [4.67, 2.92, 39.46], [0.65, 1.54, 37.17], [0.65, 4.27, 36.72], [4.67, 2.92, 34.86], [1.99, 2.92, 34.15], [3.33, 1.55, 31.97], [0.66, 1.55, 31.97], [4.67, 2.91, 29.82], [2.0, 2.92, 29.05], [0.59, 1.59, 27.23], [3.27, 1.57, 26.83]], "relaxed_positions_A": [[4.09, 4.95, 6.62], [5.28, 2.22, 6.62], [4.23, 1.0, 7.6], [5.14, 3.73, 7.6], [0.07, 0.15, 8.6], [3.95, 2.88, 8.6], [1.33, 3.52, 8.86], [2.68, 0.79, 8.86], [1.42, 5.18, 9.88], [2.59, 2.45, 9.89], [2.69, 4.19, 10.85], [1.33, 1.46, 10.85], [3.99, 2.12, 11.24], [0.02, 4.85, 11.23], [4.01, 3.83, 12.2], [5.35, 1.1, 12.2], [5.35, 2.83, 13.17], [4.01, 0.1, 13.17], [1.34, 0.79, 13.56], [2.68, 3.52, 13.56], [1.34, 2.52, 14.53], [2.68, 5.25, 14.53], [2.68, 1.52, 15.5], [1.34, 4.25, 15.5], [4.01, 4.94, 15.89], [5.35, 2.21, 15.89], [4.01, 1.21, 16.86], [5.35, 3.94, 16.86], [5.35, 0.21, 17.84], [4.01, 2.94, 17.84], [1.34, 3.62, 18.22], [2.68, 0.9, 18.22], [1.34, 5.35, 19.2], [2.68, 2.62, 19.2], [2.68, 4.34, 20.2], [1.33, 1.61, 20.2], [4.01, 2.28, 20.58], [0.01, 5.0, 20.58], [4.06, 4.03, 21.51], [5.32, 1.3, 21.5], [5.34, 2.97, 22.56], [4.04, 0.24, 22.56], [1.3, 0.95, 22.91], [2.72, 3.67, 22.92], [1.44, 2.73, 23.8], [2.58, 5.46, 23.77], [2.89, 1.66, 24.66], [1.12, 4.42, 24.66], [4.62, 0.14, 39.35], [1.94, 0.15, 39.36], [3.28, 4.23, 37.07], [3.28, 1.5, 36.61], [1.94, 0.14, 34.76], [4.62, 0.14, 34.04], [0.6, 4.24, 31.87], [3.28, 4.24, 31.87], [1.97, 0.14, 29.68], [4.63, 0.15, 28.97], [3.37, 4.36, 27.02], [0.7, 4.34, 26.65], [1.94, 2.87, 39.35], [4.62, 2.88, 39.36], [0.6, 1.5, 37.07], [0.6, 4.23, 36.61], [4.62, 2.87, 34.76], [1.94, 2.87, 34.04], [3.28, 1.51, 31.87], [0.61, 1.51, 31.87], [4.64, 2.87, 29.68], [1.96, 2.88, 28.95], [0.59, 1.63, 27.02], [3.27, 1.61, 26.66]], "largest_force_eV_per_A": 0.033}, "notes_on_the_results": {"warnings": ["The Fermi level has reached r²SCAN's own conduction band, whose carriers hold it back, so the barriers are less sure. The edges are read just behind the relaxed atoms."]}, "run_times": ["structure search with the learned potential PET-MAD and D3 (72 atoms): 126 s on 16 vCPUs (AMD EPYC).", "r²SCAN+rVV10 potentials and edges of a bulk crystal in our DFT code (6 atoms): 7 s on 16 vCPUs (Intel Xeon).", "HSE06 band edges of a bulk crystal in our DFT code (6 atoms): 8 s on 16 vCPUs (AMD EPYC).", "r²SCAN+rVV10 relaxation of a slab in our DFT code, 7 runs (24 to 72 atoms): 48 to 305 s each on 16 vCPUs (AMD EPYC, Intel Xeon).", "r²SCAN+rVV10 single point of a slab in our DFT code, 7 runs (24 to 72 atoms): 14 to 124 s each on 16 vCPUs (AMD EPYC, Intel Xeon)."]}